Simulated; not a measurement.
{"property": "wetting of a surface by a metal: the energies of its first pseudomorphic layers", "metal": "Ir", "substrate": "TiN(111), with a full layer of O in the places of the next N", "series": ["Whole layers on TiN(111), with a full layer of O in the places of the next N, by the metal", "Whole layers of Ir, by the substrate"], "slab": "The slab was cut from the bulk crystal, with 7 atomic layers, of which 4 are Ti. The lowest 3 are held at the bulk's places. A held layer of O covers its back. Its cell has 9 atoms. The full, ordered layer is an idealised ending.", "method": "Plane-wave PAW DFT, with a dipole correction, a 16×16 k-mesh and 0.15 eV of Gaussian smearing, from which the energies are extrapolated to none. r²SCAN+rVV10 (cutoff 570 eV) chose the structures. PBEsol (510 eV), rev-vdW-DF2 (510 eV) and RPBE (510 eV) relaxed those again wherever they give a value, with no wider search. All are on r²SCAN+rVV10's lattice. In the DFT code each final energy had a search for lower electronic states with collinear spins, which doesn't try every magnetic order. There is no spin–orbit, zero-point or thermal term, and no vibrations were calculated. The free atom is in each method's lowest state, which needn't be the real atom's.", "search": "Each layer has one atom in the face's smallest cell. It was relaxed from several symmetric places on each of the lowest stacks so far. Each method then relaxed the best again from a shifted start with no symmetry, while the other places may be saddles. The face's smallest cell allows nothing with a longer period, such as a slightly denser or looser layer, a dislocation, a ripple, or an alloy or antiferromagnetic order within a layer, any of which could lie lower. The clean face is unreconstructed too, which favours wetting where the real one reconstructs.", "definitions": "A layer's energy is the best stack's with it less the best without it, for each atom, over the unstrained bulk metal. If the first is negative, a whole layer is lower than large islands on this bare surface, so the metal wets it in equilibrium. If it's positive, this pseudomorphic layer alone doesn't wet.", "known_errors": "This method missed our own mark against measurements. In r²SCAN+rVV10 the first layer's sign gave the observed growth in 29 of 35 pairs, and wrongly said 'wets' in 1 and 'does not wet' in 5, while guessing that metals alone are wetted gets 29. Most of the latter misses are cobalt's. Real growth needn't be in equilibrium, and no nitride or carbide was among those pairs. On twelve of their own faces, metals' layers, which should be zero, were within 0.04 eV of it (about 1% of their cohesive energies). The smallest cell can hold a layer that isn't stable. ", "layers'_energies_over_the_bulk_metal_eV": {"layer 1": {"r²SCAN+rVV10": 2.92, "PBEsol": 3.0, "rev-vdW-DF2": 2.74, "RPBE": 2.65}, "layer 2": {"r²SCAN+rVV10": 0.06, "PBEsol": 0.04, "rev-vdW-DF2": 0.0, "RPBE": -0.06}, "layer 3": {"r²SCAN+rVV10": 0.39, "PBEsol": 0.35, "rev-vdW-DF2": 0.25, "RPBE": 0.19}}, "agreement_on_the_sign": {"layer 1": "all 4 methods agree", "layer 2": "the methods disagree", "layer 3": "all 4 methods agree"}, "first_layer's_change_of_the_surface_energy_J_per_m2": {"r²SCAN+rVV10": 6.05, "PBEsol": 6.21, "rev-vdW-DF2": 5.68, "RPBE": 5.5}, "first_layer's_binding_against_free_atoms_eV": {"r²SCAN+rVV10": 4.66, "PBEsol": 5.38, "rev-vdW-DF2": 4.97, "RPBE": 3.87}, "free_atom's_unpaired_electrons": {"r²SCAN+rVV10": 3.0, "PBEsol": 3.0, "rev-vdW-DF2": 3.0, "RPBE": 3.0}, "bulk_metal_cohesive_energy_eV": {"r²SCAN+rVV10": 7.58, "PBEsol": 8.38, "rev-vdW-DF2": 7.71, "RPBE": 6.53}, "in_r²SCAN+rVV10": {"surface_cell_ang": [[2.587, -1.494], [0.0, 2.987]], "bulk_metal": "fcc, with a = 3.834 Å", "principal_strains_of_the_layers_percent": {"against its own fcc (111)": [10.2, 10.2]}, "clean_slab": {"work_function_eV": 5.64}, "with 1 layer": {"neighbours_beneath_from_the_first_layer_up": ["1 O at 1.97 Å, and straight above O at a depth of 1.97 Å"], "bader_charges_from_the_first_layer_up_e": [0.19], "Hirshfeld_moments_from_the_first_layer_up_muB": [0.0], "top_layer's_d_band_centre_within_-10_to_8_eV_of_the_Fermi_level_eV": -1.38, "work_function_eV": 4.87, "atoms_ang": ["O 0.000 0.000 2.000", "Ti 1.725 0.000 2.950", "N 0.862 1.494 4.170", "Ti 0.000 0.000 5.389", "N 1.725 0.000 6.617", "Ti 0.863 1.493 7.848", "N 0.000 -0.001 9.057", "Ti 1.725 -0.001 10.242", "O 0.863 1.492 11.318", "Ir 3.452 -2.992 13.290"]}, "with 2 layers": {"neighbours_beneath_from_the_first_layer_up": ["1 O at 2.09 Å, and straight above O at a depth of 2.09 Å", "3 Ir at 2.58 Å, and straight above N at a depth of 6.26 Å"], "bader_charges_from_the_first_layer_up_e": [0.25, -0.01], "Hirshfeld_moments_from_the_first_layer_up_muB": [0.52, 0.84], "top_layer's_d_band_centre_within_-10_to_8_eV_of_the_Fermi_level_eV": -2.13, "work_function_eV": 5.44, "atoms_ang": ["O 0.000 0.000 2.000", "Ti 1.725 0.000 2.950", "N 0.862 1.494 4.170", "Ti 0.000 0.000 5.389", "N 1.725 0.000 6.612", "Ti 0.862 1.494 7.845", "N 0.000 0.000 9.061", "Ti 1.724 0.000 10.234", "O 0.862 1.494 11.317", "Ir 3.449 -2.986 13.404", "Ir 5.173 -5.973 15.322"]}, "with 3 layers": {"neighbours_beneath_from_the_first_layer_up": ["1 O at 2.08 Å, and straight above O at a depth of 2.08 Å", "3 Ir at 2.63 Å, and straight above N at a depth of 6.33 Å", "3 Ir at 2.66 Å, and straight above Ti at a depth of 7.17 Å"], "bader_charges_from_the_first_layer_up_e": [0.15, 0.2, -0.12], "Hirshfeld_moments_from_the_first_layer_up_muB": [0.0, 0.0, 0.0], "top_layer's_d_band_centre_within_-10_to_8_eV_of_the_Fermi_level_eV": -1.84, "work_function_eV": 5.09, "atoms_ang": ["O 0.000 0.000 2.000", "Ti 1.725 0.000 2.950", "N 0.862 1.494 4.170", "Ti 0.000 0.000 5.389", "N 1.724 0.000 6.613", "Ti 0.862 1.494 7.842", "N 0.000 0.000 9.059", "Ti 1.724 0.000 10.238", "O 0.862 1.494 11.313", "Ir 3.449 -2.986 13.396", "Ir 5.173 -5.973 15.388", "Ir 6.898 -8.960 17.409"]}}, "run_times": ["r²SCAN+rVV10 relaxation of a clean slab (9 atoms): 68 s on 16 vCPUs (AMD EPYC).", "r²SCAN+rVV10 relaxation of whole layers, with the search for lower states, in the DFT code, 17 runs (10 to 12 atoms): 75 to 606 s each on 8 vCPUs (AMD EPYC).", "r²SCAN+rVV10 relaxation of whole layers from a shifted start, with no symmetry, in the DFT code, 3 runs (10 to 12 atoms): 47 to 115 s each on 8 vCPUs (AMD EPYC).", "PBEsol relaxation of a clean slab (9 atoms): 6 s on 16 vCPUs (AMD EPYC).", "PBEsol relaxation of whole layers, with the search for lower states, in the DFT code, 3 runs (10 to 12 atoms): 68 to 126 s each on 8 vCPUs (AMD EPYC).", "PBEsol relaxation of whole layers from a shifted start, with no symmetry, in the DFT code, 3 runs (10 to 12 atoms): 42 to 203 s each on 8 vCPUs (AMD EPYC, Intel Xeon).", "rev-vdW-DF2 relaxation of a clean slab (9 atoms): 8 s on 16 vCPUs (AMD EPYC).", "rev-vdW-DF2 relaxation of whole layers, with the search for lower states, in the DFT code, 3 runs (10 to 12 atoms): 74 to 191 s each on 8 vCPUs (AMD EPYC).", "rev-vdW-DF2 relaxation of whole layers from a shifted start, with no symmetry, in the DFT code, 3 runs (10 to 12 atoms): 38 to 43 s each on 8 vCPUs (AMD EPYC).", "RPBE relaxation of a clean slab (9 atoms): 7 s on 16 vCPUs (AMD EPYC).", "RPBE relaxation of whole layers, with the search for lower states, in the DFT code, 3 runs (10 to 12 atoms): 98 to 185 s each on 8 vCPUs (AMD EPYC).", "RPBE relaxation of whole layers from a shifted start, with no symmetry, in the DFT code, 3 runs (10 to 12 atoms): 34 to 103 s each on 8 vCPUs (AMD EPYC).", "r²SCAN+rVV10 single point of a clean slab, with the search for lower states, in the DFT code (9 atoms): 57 s on 16 vCPUs (AMD EPYC).", "r²SCAN+rVV10 states of a free atom in the DFT code (1 atoms): 242 s on 8 vCPUs (AMD EPYC).", "r²SCAN+rVV10 relaxation of a bulk metal in the DFT code (1 atoms): 12 s on 8 vCPUs (AMD EPYC).", "PBEsol single point of a clean slab, with the search for lower states, in the DFT code (9 atoms): 28 s on 16 vCPUs (AMD EPYC).", "PBEsol states of a free atom in the DFT code (1 atoms): 33 s on 8 vCPUs (AMD EPYC).", "PBEsol relaxation of a bulk metal in the DFT code (1 atoms): 8 s on 8 vCPUs (AMD EPYC).", "rev-vdW-DF2 single point of a clean slab, with the search for lower states, in the DFT code (9 atoms): 32 s on 16 vCPUs (AMD EPYC).", "rev-vdW-DF2 states of a free atom in the DFT code (1 atoms): 81 s on 8 vCPUs (AMD EPYC).", "rev-vdW-DF2 relaxation of a bulk metal in the DFT code (1 atoms): 10 s on 8 vCPUs (AMD EPYC).", "RPBE single point of a clean slab, with the search for lower states, in the DFT code (9 atoms): 29 s on 16 vCPUs (AMD EPYC).", "RPBE states of a free atom in the DFT code (1 atoms): 68 s on 8 vCPUs (AMD EPYC).", "RPBE relaxation of a bulk metal in the DFT code (1 atoms): 8 s on 8 vCPUs (AMD EPYC)."]}